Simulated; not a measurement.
{"material": "P-43m Cu₃VSe₄(110) on Amm2 KNbO₃(010)", "family": "junctions of semiconductors and insulators", "design": {"substrate": "KNbO3", "film": "Cu3VSe4", "fit": 1}, "method": "One abrupt interface between two stoichiometric slabs in vacuum, at 0 K, with the film strained to the substrate. Indices are on the axes of each space group's standard setting. Each crystal was relaxed beforehand in r²SCAN+rVV10 in VASP. The learned potential PET-MAD ranked its faces and endings, and with D3 chose the arrangement, and but for magnetic metals and some other magnets set the film's thinning and inner displacements and each slab's far face, which DFT holds as they are. r²SCAN+rVV10 in our DFT code (PAW, 480 eV, dipole correction) relaxed up to 6 Å on each side of the interface, and the same atoms of each slab alone, for up to three pairs of endings. The values are those of the pair with the highest work of separation less the cost of its two cuts, which is the potential's less what the bare slabs gain in DFT. That pair's bare film is then compared, by its shape, with a table, made once beforehand, of the substrates that this library's calculations relaxed for the same cut of its face. Here the most like of them lies clearly above the lowest in a cell that tiles this one, of those with no more paired anions. So the film is also started from that lowest slab, strained to fit, and relaxed and run in the same way as the search's. It ends 0.15 J/m² lower, so the work of separation, the film's bare levels and the dipole are that film's. The field that carries the film's band edges to the interface in the joined cell is still fitted with the search's own film. Band edges are those of the unstrained bulk crystals in HSE06, plus any spin–orbit shift, lined up by the atoms' potentials in each slab's middle, and followed to the interface along any field there. The spin–orbit shifts of KNbO₃ and Cu₃VSe₄ are from r²SCAN in VASP.", "check_against_measurements": {"summary": "The valence offsets were compared with published measurements on 103 pairs, whatever face was measured, and the conduction offsets on 40, many of them derived from measured gaps. They were 0.91 and 0.93 eV off (root mean square). Half of the valence offsets were within 0.38 eV, but 19 missed by over 1 eV, and the worst by 3.9 eV. Sorted afterwards, those with a face that is said to be made neutral by a partly filled plane, or with a warning of a field, did no better than predicting no change, and those with a gap of over 6 eV were about 1.2 eV off. The work and the dipole are unchecked. About a fifth of the library was added after this comparison: most of its magnets, ordered alloys and semimetals, every crystal of over 24 atoms, and those with Pr, Nd or a noble gas.", "properties": {"valence offset": {"bar": "missed, with a mean error in a change of 0.92 eV, against a bar of 0.35 and 1.76 for predicting no change", "least_change_taken_as_resolved": "0.95 eV"}, "conduction offset": {"bar": "missed, with a mean error in a change of 0.70 eV, against a bar of 0.35 and 1.42 for predicting no change", "least_change_taken_as_resolved": "0.95 eV"}}}, "warnings": ["Nothing tests how far the two crystals would react in time, or whether this interface could be grown. Other faces, endings or oxygen contents can give very different values."], "caution": "Some of these results are doubtful; see the notes after them.", "substrate": {"formula": "KNbO3", "space_group": "Amm2", "lattice_lengths_A": [3.965, 5.683, 5.701], "face": "(010)", "cells_in_the_ending": 1, "outer_planes_before_relaxing": "O, KNbO at 1.4 Å, O₂ at 2.8 Å (the cut goes through a plane of O₂, and leaves it partly filled, with O)", "on_the_relaxed_bare_face": "each element's outermost atom lies at a depth of 0.0 Å for O, 0.9 Å for K and 1.4 Å for Nb", "hse06_gap_eV": 3.29, "r2scan_rvv10_gap_without_spin_orbit_coupling_eV": 2.38, "spin_orbit_coupling_included": true, "bare_ionisation_energy_eV": 7.58, "bare_electron_affinity_eV": 4.29}, "film": {"formula": "Cu3VSe4", "space_group": "P-43m", "lattice_lengths_A": [5.546, 5.546, 5.546], "face": "(110)", "cells_in_the_ending": 1, "outer_planes_before_relaxing": "CuSe, CuVSe₂ at 2.0 Å (the cut goes through a plane of Cu₂Se₂, and leaves it partly filled, with CuSe)", "on_the_relaxed_bare_face": "each element's outermost atom lies at a depth of 0.0 Å for Se, 1.8 Å for V and 1.8 Å for Cu", "note": "The lattice lengths are the unstrained crystal's, and the bare levels the strained film's.", "hse06_gap_eV": 1.7, "r2scan_rvv10_gap_without_spin_orbit_coupling_eV": 0.99, "spin_orbit_coupling_included": true, "bare_ionisation_energy_eV": 6.67, "bare_electron_affinity_eV": 4.97}, "fit": "1 cell of Cu₃VSe₄(110) on 2 of KNbO₃(010), with [001] along [001], in 45.2 Å² and 118 atoms; the film is strained by +2.8% and +1.1% in the plane and −1.2% along its normal", "values": {"valence_offset_eV": 2.38, "conduction_offset_eV": 0.78, "work_of_separation_J_per_m2": 0.66, "shortest_distance_across_A": 1.89, "interface_dipole_eV": 1.47, "alignment": "staggered (type II), with the lower conduction edge in KNbO₃ and the higher valence edge in Cu₃VSe₄"}, "standard_errors": {}, "definitions": {"valence_offset_eV": "The film's valence edge less the substrate's.", "conduction_offset_eV": "The film's conduction edge less the substrate's.", "work_of_separation_J_per_m2": "The energy to part the interface into two relaxed slabs, with the film still strained.", "shortest_distance_across_A": "The shortest distance between an atom of the substrate and one of the film.", "interface_dipole_eV": "How far joining raises the film's levels against the substrate's, from where a common vacuum level puts them."}, "search": ["the learned potential PET-MAD, with D3's dispersion, relaxed 32 placings, and has a work of separation of 0.81 J/m² for this one, against its own bare slabs", "KNbO₃ ends, before relaxing and in one cell of its face, in O, KNbO at 1.4 Å, O₂ at 2.8 Å (the cut goes through a plane of O₂, and leaves it partly filled, with O)", "Cu₃VSe₄ ends, before relaxing and in one cell of its face, in CuSe, CuVSe₂ at 2.0 Å (the cut goes through a plane of Cu₂Se₂, and leaves it partly filled, with CuSe)"], "other_endings": [], "bonding": "shortest distance across 1.89 Å (Cu–O, the film's atom first); contacts within 1.17 times their covalent radii and 0.7 Å of both atoms' shortest: Cu–O 2.2 per nm² at 1.89 Å, Se–Nb 2.2 per nm² at 3.18 Å, Se–K 6.6 per nm² at 3.31–3.47 Å", "structure": {"cell_A": [[0.0, 5.701, 0.0], [-7.931, 0.0, 0.0], [0.0, 0.0, 57.6]], "symbols": "O K Nb O O O K Nb O O O K Nb O O O K Nb O O O K Nb O O O K Nb O O O K Nb O O O K Nb O O O K Nb O O O K Nb O O O K Nb O O O K Nb O O O K Nb O O O K Nb O O Cu Se Cu V Se Se Se Cu Cu Se Cu V Se Se Se Cu Cu Se Cu V Se Se Se Cu Cu Se Cu V Se Se Se Cu Cu Se Cu V Se Se Se Cu Cu Se Cu V Se Se Se Cu", "substrate_atoms": 70, "positions_from_the_learned_potential_A": [[-1.98, 1.57, 6.75], [-3.96, 0.03, 7.72], [-1.98, 2.7, 8.11], [-3.97, 3.1, 8.01], [-1.98, 1.57, 9.54], [-1.98, 4.51, 9.34], [-3.96, 2.86, 10.9], [-1.97, 5.6, 10.86], [-3.97, 0.09, 10.88], [-1.98, 4.35, 12.27], [-1.98, 1.5, 12.3], [-3.97, 5.68, 13.7], [-1.98, 2.76, 13.7], [-3.97, 2.94, 13.7], [-1.98, 1.5, 15.11], [-1.98, 4.35, 15.14], [-3.97, 2.83, 16.55], [-1.98, 5.61, 16.55], [-3.97, 0.09, 16.55], [-1.98, 4.35, 17.95], [-1.98, 1.5, 17.98], [-3.97, 5.68, 19.39], [-1.98, 2.76, 19.39], [-3.97, 2.94, 19.39], [-2.0, 1.5, 20.81], [-1.99, 4.33, 20.89], [-3.98, 2.86, 22.17], [-2.03, 5.63, 22.22], [-3.93, 0.1, 22.29], [-1.91, 4.51, 23.8], [-1.91, 1.52, 23.67], [-3.92, 0.06, 25.2], [-1.93, 2.83, 24.92], [-3.97, 3.12, 24.87], [-2.2, 2.02, 26.56], [-5.95, 1.57, 6.75], [-7.93, 0.03, 7.72], [-5.95, 2.7, 8.11], [-0.0, 3.1, 8.01], [-5.95, 1.57, 9.54], [-5.95, 4.51, 9.34], [-7.93, 2.86, 10.9], [-5.93, 5.6, 10.86], [-0.0, 0.09, 10.88], [-5.95, 4.35, 12.27], [-5.95, 1.5, 12.3], [0.0, 5.68, 13.7], [-5.95, 2.76, 13.7], [0.0, 2.94, 13.7], [-5.95, 1.5, 15.11], [-5.95, 4.35, 15.14], [0.0, 2.83, 16.55], [-5.95, 5.61, 16.55], [0.0, 0.09, 16.55], [-5.95, 4.35, 17.95], [-5.95, 1.5, 17.98], [0.0, 5.68, 19.39], [-5.95, 2.76, 19.39], [0.0, 2.94, 19.39], [-5.93, 1.5, 20.76], [-5.93, 4.34, 20.9], [-0.0, 2.88, 22.19], [-6.05, 5.63, 22.28], [-0.01, 0.13, 22.15], [-6.03, 4.58, 23.81], [-5.97, 1.66, 23.48], [-0.05, 0.08, 26.1], [-5.91, 2.72, 24.99], [-7.93, 3.07, 25.17], [-5.81, 1.47, 26.24], [-7.45, 3.04, 50.41], [-1.49, 4.1, 50.85], [-1.52, 5.57, 48.95], [-1.54, 2.71, 48.94], [-7.49, 1.31, 48.9], [-3.39, 1.38, 49.01], [-1.55, 4.09, 47.04], [-3.52, 2.71, 47.03], [-7.47, 2.77, 47.0], [-5.48, 4.1, 46.98], [-5.49, 5.57, 45.08], [-5.48, 2.72, 45.08], [-3.58, 1.35, 45.08], [-7.39, 1.34, 45.08], [-5.48, 4.1, 43.17], [-7.46, 2.74, 43.14], [-3.49, 2.74, 43.14], [-1.51, 4.1, 43.1], [-1.52, 5.57, 41.2], [-1.52, 2.72, 41.2], [-7.55, 1.35, 41.2], [-3.43, 1.34, 41.2], [-1.51, 4.1, 39.3], [-3.5, 2.74, 39.26], [-7.46, 2.74, 39.26], [-5.48, 4.1, 39.23], [-5.49, 5.57, 37.33], [-5.48, 2.72, 37.33], [-3.58, 1.35, 37.33], [-7.39, 1.34, 37.33], [-5.48, 4.1, 35.42], [-7.46, 2.74, 35.39], [-3.49, 2.74, 35.39], [-1.51, 4.1, 35.36], [-1.52, 5.57, 33.45], [-1.52, 2.72, 33.45], [-7.55, 1.35, 33.45], [-3.43, 1.34, 33.45], [-1.53, 4.1, 31.55], [-3.54, 2.79, 31.56], [-7.5, 2.71, 31.47], [-5.54, 4.1, 31.51], [-5.53, 5.62, 29.64], [-5.47, 2.75, 29.59], [-3.6, 1.33, 29.68], [-7.37, 1.45, 29.45], [-5.33, 4.19, 27.74], [-3.6, 2.58, 27.71]], "relaxed_positions_A": [[-1.98, 1.57, 6.75], [-3.96, 0.03, 7.72], [-1.98, 2.7, 8.11], [-3.97, 3.1, 8.01], [-1.98, 1.57, 9.54], [-1.98, 4.51, 9.34], [-3.96, 2.86, 10.9], [-1.97, 5.6, 10.86], [-3.97, 0.09, 10.88], [-1.98, 4.35, 12.27], [-1.98, 1.5, 12.3], [-3.97, 5.68, 13.7], [-1.98, 2.76, 13.7], [-3.97, 2.94, 13.7], [-1.98, 1.5, 15.11], [-1.98, 4.35, 15.14], [-3.97, 2.83, 16.55], [-1.98, 5.61, 16.55], [-3.97, 0.09, 16.55], [-1.98, 4.35, 17.95], [-1.98, 1.5, 17.98], [-3.97, 5.68, 19.39], [-1.98, 2.76, 19.39], [-3.97, 2.94, 19.39], [-1.99, 1.49, 20.81], [-1.99, 4.32, 20.86], [-3.99, 2.85, 22.17], [-2.02, 5.62, 22.22], [-3.94, 0.09, 22.26], [-1.95, 4.47, 23.76], [-1.91, 1.48, 23.67], [-3.92, 0.04, 25.19], [-1.9, 2.81, 24.91], [-3.99, 3.07, 24.88], [-2.19, 2.07, 26.57], [-5.95, 1.57, 6.75], [-7.93, 0.03, 7.72], [-5.95, 2.7, 8.11], [-0.0, 3.1, 8.01], [-5.95, 1.57, 9.54], [-5.95, 4.51, 9.34], [-7.93, 2.86, 10.9], [-5.93, 5.6, 10.86], [-0.0, 0.09, 10.88], [-5.95, 4.35, 12.27], [-5.95, 1.5, 12.3], [0.0, 5.68, 13.7], [-5.95, 2.76, 13.7], [0.0, 2.94, 13.7], [-5.95, 1.5, 15.11], [-5.95, 4.35, 15.14], [0.0, 2.83, 16.55], [-5.95, 5.61, 16.55], [0.0, 0.09, 16.55], [-5.95, 4.35, 17.95], [-5.95, 1.5, 17.98], [0.0, 5.68, 19.39], [-5.95, 2.76, 19.39], [0.0, 2.94, 19.39], [-5.94, 1.48, 20.75], [-5.93, 4.33, 20.87], [0.01, 2.86, 22.18], [-6.02, 5.62, 22.27], [-0.02, 0.09, 22.14], [-6.0, 4.54, 23.76], [-5.98, 1.64, 23.46], [-0.08, 0.08, 26.43], [-5.9, 2.69, 24.98], [-7.93, 3.09, 25.16], [-5.87, 1.41, 26.21], [-7.44, 3.04, 50.44], [-1.48, 4.1, 50.87], [-1.5, 5.57, 48.98], [-1.53, 2.71, 48.97], [-7.48, 1.31, 48.93], [-3.38, 1.39, 49.04], [-1.54, 4.09, 47.07], [-3.51, 2.71, 47.06], [-7.46, 2.77, 47.03], [-5.47, 4.1, 47.0], [-5.48, 5.57, 45.1], [-5.47, 2.72, 45.1], [-3.57, 1.35, 45.1], [-7.38, 1.34, 45.1], [-5.47, 4.1, 43.2], [-7.45, 2.75, 43.16], [-3.48, 2.74, 43.16], [-1.5, 4.1, 43.13], [-1.51, 5.57, 41.23], [-1.51, 2.72, 41.23], [-7.54, 1.35, 41.23], [-3.42, 1.34, 41.23], [-1.5, 4.1, 39.32], [-3.49, 2.75, 39.29], [-7.45, 2.74, 39.29], [-5.47, 4.1, 39.26], [-5.48, 5.57, 37.35], [-5.47, 2.72, 37.35], [-3.57, 1.35, 37.35], [-7.38, 1.34, 37.35], [-5.47, 4.1, 35.45], [-7.45, 2.75, 35.42], [-3.48, 2.74, 35.41], [-1.5, 4.1, 35.38], [-1.51, 5.57, 33.48], [-1.51, 2.72, 33.48], [-7.54, 1.35, 33.48], [-3.42, 1.34, 33.48], [-1.51, 4.1, 31.57], [-3.51, 2.79, 31.59], [-7.48, 2.71, 31.51], [-5.52, 4.09, 31.53], [-5.53, 5.58, 29.65], [-5.44, 2.72, 29.62], [-3.58, 1.28, 29.74], [-7.35, 1.43, 29.5], [-5.26, 4.12, 27.74], [-3.51, 2.56, 27.82]], "largest_force_eV_per_A": 0.05}, "notes_on_the_results": {"warnings": ["KNbO₃'s bare levels, and so the dipole, are those of its partly filled plane, and may be far from a real surface's. So may the line-up, where the crystals hardly bond.", "Cu₃VSe₄'s bare levels, and so the dipole, are those of its partly filled plane, and may be far from a real surface's. So may the line-up, where the crystals hardly bond.", "The joined cell has rearranged, moving an atom of K in KNbO₃ by 1.4 Å, and another search could end elsewhere.", "Alone, the slab of Cu₃VSe₄ has rearranged, moving an atom of Cu by 4.0 Å. Its bare levels are that slab's, and the work is measured against it.", "The joined cell is the search's own, and wasn't started again from the lower bare film, so it may not be the lowest. A lower one would have a higher work, and could have another line-up and dipole.", "The comparison with measurements had each search's own bare slabs and joined cell, so it doesn't test a work that is found this way."]}, "run_times": ["structure search with the learned potential PET-MAD and D3 (118 atoms): 416 s on 16 vCPUs (AMD EPYC).", "r²SCAN+rVV10 potentials and edges of a bulk crystal in our DFT code, 2 runs (5 to 8 atoms): 6 to 8 s each on 16 vCPUs (Intel Xeon).", "HSE06 band edges of a bulk crystal in our DFT code, 2 runs (5 to 8 atoms): 6 to 11 s each on 16 vCPUs (AMD EPYC, Intel Xeon).", "r²SCAN+rVV10 relaxation of a slab in our DFT code, 3 runs (48 to 118 atoms): 67 to 721 s each on 16 vCPUs (AMD EPYC).", "r²SCAN+rVV10 single point of a slab in our DFT code, 3 runs (48 to 118 atoms): 45 to 380 s each on 16 vCPUs (AMD EPYC).", "r²SCAN+rVV10 relaxation of the film that starts from the table's slab in our DFT code (48 atoms): 128 s on 16 vCPUs (Intel Xeon).", "r²SCAN+rVV10 single point of the film that starts from the table's slab in our DFT code (48 atoms): 73 s on 16 vCPUs (Intel Xeon).", "HSE06 band edges of KNbO₃, at listed points and over the zone, in our DFT code (5 atoms): 11 s on 16 vCPUs (Intel Xeon).", "HSE06 band edges of Cu₃VSe₄, at listed points and over the zone, in our DFT code (8 atoms): 19 s on 16 vCPUs (AMD EPYC)."]}